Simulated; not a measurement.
{"formula": "CuAl5Se8", "space_group": "P-42m", "property": "band gap", "method": {"name": "HSE06, without phonons or spin–orbit coupling, but for the values that name the coupling", "program": "dft", "known_error": "In our tests on 80 compounds of Cu or Ag, HSE06 missed the measured gap by 0.35 eV on average, and was usually too narrow."}, "caution": "The crystal's structure or ground state is in some doubt; see the notes after the results.", "structure": {"cell": {"a": 5.46, "c": 11.188}, "sites": [["Cu", "1a", 0, 0, 0], ["Al", "1b", 0.5, 0.5, 0.5], ["Al", "4m", 0, 0.5, 0.2462], ["Se", "4n", 0.2391, 0.2391, 0.3827], ["Se", "4n", 0.2575, 0.2575, 0.8759]], "relaxed_in": "r²SCAN", "starting_structure": "a guess, made by putting other elements into another crystal's structure, and relaxing or resizing it with learned potentials"}, "values": {"band_gap_eV": 2.22, "gap_type": "indirect", "valence_top_at": "A", "conduction_bottom_at": "Γ", "least_direct_gap_eV": 2.45, "least_direct_gap_at": "Γ", "band_gap_with_spin_orbit_eV": 2.21}, "ground_state": {"method": "r²SCAN", "program": "dft", "energy_above_hull_meV_per_atom": 8, "band_gap_eV": 1.6, "magnetic_order": "none"}, "notes_on_the_results": {"notes": ["The gap with spin–orbit coupling is HSE06's, less the 0.01 eV that the coupling takes from the gap in r²SCAN on this structure.", "The remaining notes are on the crystal's structure and ground state.", "The crystal lies 8 meV per atom above another structure of this formula, one built by analogy with a form of CuIn₅Te₈, in space group C2."]}, "run_times": {"this_property": ["HSE06 single point with band energies (14 atoms, 36 k-points, bands at 3 k-points): 26 s on 16 vCPUs (AMD EPYC).", "r²SCAN+SOC single point with band energies (14 atoms, 32 k-points, with a search for the band edges over many further k-points): 58 s on 16 vCPUs (AMD EPYC).", "Together these used 22 vCPU-minutes.", "Of these, the runs added for a study of the band edges with spin–orbit coupling (methods run: r²SCAN+SOC) used 15 vCPU-minutes.", "A calculation may also rest on runs that weren't added for it."]}}